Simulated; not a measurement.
{"formula": "Zr3Ni2Cu4", "space_group": "P-62m", "property": "orbital make-up of the electronic states", "method": {"name": "r²SCAN, with Löwdin's projections of the states", "program": "our DFT code", "known_error": "In our tests on 61 crystals, our DFT code and VASP agreed within 0.05 eV on a centre and 1 point on a share nine times in ten, but another choice of orbitals often changes a share by 10 to 60% of itself, and typically moves a centre by 0.1 eV, or by 0.3 for an early metal's d and 0.7 for a metal's p."}, "notes": ["Our DFT code projects the states on free atoms' orbitals, made orthogonal by Löwdin's method, and our own script averages over energy, so counts and shares are approximate.", "A shell's centre is the mean energy of the middle 80% of its filled states, over all its element's atoms, and its marks are the means around their 10% and 90% points. Its count includes its share of the bonds, so a formally empty shell has one too.", "Energies are from the Fermi level, and states are counted down to −12 eV, or −17 for Zr 4d. A shell may have gaps between its marks, so its centre is a mean and needn't be a level. Weight in a distant band can pull a mark far out, and the centre too.", "Densities of states are of both spins, and are converged to about 5%, except beside narrow peaks and in dips. Those at the Fermi level are averaged over about 0.1 eV, so beside a steep edge they take in its tail.", "The rest of the states lies in shells that aren't named, such as most elements' outer s, or in no orbital, as between the atoms. Most metals' empty p shells aren't projected on, so their neighbours' counts and shares take in part of that weight."], "values": {"filled_shells": {"Zr 4d": {"electrons_per_atom": 3.2, "centre_eV": -2.4, "lower_mark_eV": -4.7, "upper_mark_eV": -0.3}, "Ni 3d": {"electrons_per_atom": 8.8, "centre_eV": -2.39, "lower_mark_eV": -3.6, "upper_mark_eV": -1.4}, "Cu 3d": {"electrons_per_atom": 9.7, "centre_eV": -3.26, "lower_mark_eV": -4.3, "upper_mark_eV": -2.0}}, "states_at_the_fermi_level_per_eV_per_atom": 0.57, "mean_states_per_eV_per_atom_in_ranges_from_the_fermi_level": {"−1.5 to 0 eV": 0.61, "−0.3 to 0 eV": 0.59, "0 to 0.3 eV": 0.62, "0 to 1.5 eV": 0.63}, "shares_at_the_fermi_level_percent": {"Zr 4d": 54, "Ni 3d": 10, "Cu 3d": 7, "the rest": 28}, "states_at_the_fermi_level_per_eV_per_atom_of_its_element": {"Zr 4d": 0.92, "Ni 3d": 0.27, "Cu 3d": 0.087}}, "structure": {"cell": {"a": 6.795, "c": 3.36}, "sites": [["Zr", "3f", 0.4096, 0, 0], ["Ni", "2d", "1/3", "2/3", 0.5], ["Cu", "1a", 0, 0, 0], ["Cu", "3g", 0.7414, 0, 0.5]], "relaxed_in": "r²SCAN", "starting_structure": "a guess, made by putting other elements into another crystal's structure, and relaxing or resizing it with learned potentials"}, "ground_state": {"method": "r²SCAN", "program": "our DFT code", "energy_above_hull_meV_per_atom": 6, "magnetic_order": "none"}, "notes_on_the_results": {"notes": ["Within 1.5 eV of the Fermi level the density of states, per eV and atom and averaged over about 0.1 eV, is highest (0.95) at +0.65 eV. Within 1.5 eV of the Fermi level it is lowest (0.23) at +1.35 eV."]}, "run_times": {"this_property": ["Our DFT code, r²SCAN single point with density of states (9 atoms, 396 k-points, 2,420-point k-mesh for the density of states): 91 s on 4 vCPUs (AMD EPYC)."]}}